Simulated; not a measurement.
{"series": "The size of Fe on a site of Al in crystals with a gap, at the charge 0", "what_changes": "the host", "about": "These values are gathered from the members' own records, and the series may have further members that aren't given here. A pair of members is compared in the methods that have both. The methods disagree on it if two put it in opposite orders, each by more than any stated margin, and it's otherwise too close to tell if one is within that margin. Signs are counted likewise. A percentage is null where the mean size is within the margin. Agreement between methods doesn't show that they're right.", "quantities": [{"quantity": "the relaxation volume, in Å³", "methods_and_checks": ["Plane-wave PAW DFT, from supercells' stresses, with each method on its own lattice. Against measurements, and as a share of their mean size, HSE06 missed the volumes of 12 dopants in Si, Ge, GaAs and diamond by 20% on average, the pressure shifts of 16 levels in Si, Ge, GaAs and InP by 19%, and the traceless dipoles of 6 defects in Si and diamond by 26%, with every clear sign right. Most of those levels' shifts are largely the band's own. No other host was checked, and so no oxide or nitride."], "members": [{"member": "rhombohedral LaAlO3", "HSE06": 6.7, "DD-r²SCAN": 6.6, "r²SCAN": 6.7}, {"member": "wurtzite AlN", "HSE06": 2.7, "DD-r²SCAN": 2.8, "r²SCAN": 2.6}, {"member": "zinc-blende AlAs", "HSE06": 0.0, "DD-r²SCAN": -0.1, "r²SCAN": -0.8}, {"member": "α-Al2O3", "HSE06": 4.2, "DD-r²SCAN": 4.3, "r²SCAN": 4.3}], "agreement": {"margin": 0.7, "all methods": {"on_each_member's_sign": {"agree": 3, "disagree": 0, "too_close_to_tell": 1}, "on_each_pair's_order": {"agree": 6, "disagree": 0}}, "DD-r²SCAN against HSE06": {"on_each_member's_sign": {"agree": 3, "disagree": 0, "too_close_to_tell": 1}, "on_each_pair's_order": {"agree": 6, "disagree": 0}, "mean_difference": 0.0, "mean_absolute_difference_as_percent_of_the_mean_size": 2.9, "mean_absolute_difference_in_changes_between_members_as_percent_of_their_mean_size": 3.7}, "r²SCAN against HSE06": {"on_each_member's_sign": {"agree": 3, "disagree": 0, "too_close_to_tell": 1}, "on_each_pair's_order": {"agree": 6, "disagree": 0}, "mean_difference": -0.2, "mean_absolute_difference_as_percent_of_the_mean_size": 7.4, "mean_absolute_difference_in_changes_between_members_as_percent_of_their_mean_size": 13.0}}}]}